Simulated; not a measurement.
{"property": "ideal biaxial strength", "host": "PtAl2", "host_structure": "fluorite-type", "load": "biaxial tension in (1 0 0)", "series": ["Ideal strengths of fluorite-type PtAl2", "The ideal strength of fluorite-type crystals in biaxial tension in (1 0 0)"], "definition": "The crystal is stretched equally along x and y, in (1 0 0), as in a strained film. It is free along the normal, and its atoms relax. The stress is the mean of xx and yy. The x axis is along [0 1 0]. The ideal strength is the first peak of the true stress against the engineering strain, along a path that keeps the cell's periodicity and the symmetry that the load leaves. It is an upper bound for a crystal with no defects, and real ones usually fail far below it.", "method": "r²SCAN, PBEsol and RPBE each relaxed the crystal and followed its own path, in VASP 6.6.1 (a patched build), in a cell of 3 atoms with 2,744 k-points and Methfessel–Paxton smearing of 0.2 eV. All values are from plane waves to 600 eV and the PAW datasets Pt_sv_GW and Al. Stresses were corrected for the basis's Pulay stress. An optimiser of ours relaxed whatever the load's symmetry leaves free, until what was left should change the stress by about 1% or 0.02 GPa, though a point, even the peak, can be some 6% high where the crystal is about to give way. The highest point was then nudged, within that symmetry, and relaxed again more tightly. A fall of under 2% or 0.12 GPa isn't counted as a peak. The peak is the highest calculated point, so its strain can be off by half a step, and its stress can be about 2% low. The runs had no spin, and at the highest stress a start from parallel moments found no lower state. r²SCAN's path was tested near its highest stress, and further back if it was unstable there. The test took the phonons by finite displacements (Phonopy), at the 8 wavevectors of a supercell of 24 atoms with 125 k-points, and long waves in every direction from the elastic constants under that stress. It misses instabilities at other wavevectors, and any that has healed by that strain. Wavevectors are in the conventional cell's reciprocal vectors. A long wave's stiffness isn't given where a phonon at Γ is imaginary. There is no spin–orbit coupling, zero-point motion or temperature.", "known_errors": "Values of this sort haven't been checked against measurements. In a sample of cases, a finer k-mesh with less smearing moved most peaks by under 1%, but several metals' by up to 7%. Where a curve pauses, the mesh can also decide whether that pause counts as the first peak, and so change the value severalfold. Single points in a second code, our DFT code, on the same structures gave most peak stresses within 2%, and all over 1 GPa within 6%. A metal's first slope is less certain than its peak. ", "peak_stress_GPa": {"r2SCAN": 23.8, "PBEsol": 23.7, "RPBE": 19.9}, "agreement": "The methods span 3.9 GPa, or 17% of their mean size.", "strain_at_the_peak_percent": {"r2SCAN": 24.0, "PBEsol": 26.0, "RPBE": 24.0}, "how_the_path_ends": {"r2SCAN, PBEsol and RPBE": "The stress passes through a smooth peak."}, "earlier_instability": "In r²SCAN the path becomes unstable at about 11.5% strain and 17.9 GPa, which is 75% of its highest stress, by a long elastic wave that runs along about (0, 0, 1) in x, y and z and moves the atoms along (1, 0, 0). Beyond that the crystal would leave this path. It may fail there, or turn into a less symmetric form that carries more, which wasn't followed.", "peak_stress_over_modulus_under_this_load_r2SCAN": 0.147, "unstrained_crystal": {"space_group": "Fm-3m (225)", "conventional_cell_to_which_the_indices_refer": {"r2SCAN": {"a_ang": 5.899}, "PBEsol": {"a_ang": 5.896}, "RPBE": {"a_ang": 5.977}}, "modulus_under_this_load_from_the_elastic_constants_r2SCAN_GPa": 162, "the_same_from_a_parabola_through_the_path's_first_three_points_r2SCAN_GPa": 162, "structure_r2SCAN": {"cell_ang": [[2.949, 2.949, 0.0], [0.0, 2.949, 2.949], [2.949, 0.0, 2.949]], "atoms_ang": ["Pt 0.000 0.000 0.000", "Al 1.475 1.475 1.475", "Al 4.424 4.424 4.424"]}}, "path_r2SCAN": {"columns": ["strain_percent", "stress_GPa", "energy_meV_per_atom", "volume_change_percent", "strain_along_z_percent", "the_Al–Al_bond_that_stretches_most_ang"], "rows": ["0.0 | 0.0 | 0.0 | 0.0 | 0.0 | 2.949", "0.8 | 1.3 | 1.1 | 0.6 | -1.0 | 2.973", "2.0 | 3.3 | 7.0 | 1.6 | -2.3 | 3.008", "4.0 | 6.8 | 28.4 | 3.6 | -4.3 | 3.067", "6.0 | 10.3 | 65.1 | 5.8 | -5.8 | 3.126", "8.0 | 13.4 | 115.8 | 8.2 | -7.2 | 3.185", "10.0 | 16.2 | 179.4 | 10.8 | -8.4 | 3.244", "12.0 | 18.5 | 254.3 | 13.6 | -9.5 | 3.303", "14.0 | 20.1 | 338.3 | 16.3 | -10.5 | 3.362", "16.0 | 21.5 | 429.2 | 19.2 | -11.4 | 3.421", "18.0 | 22.6 | 526.3 | 22.3 | -12.2 | 3.48", "20.0 | 23.4 | 628.7 | 25.7 | -12.7 | 3.539", "22.0 | 23.8 | 734.8 | 29.0 | -13.3 | 3.598", "24.0 | 23.8 | 842.8 | 32.5 | -13.8 | 3.657", "26.0 | 23.7 | 951.9 | 36.1 | -14.3 | 3.716", "28.0 | 23.5 | 1061.5 | 39.9 | -14.6 | 3.775", "30.0 | 23.1 | 1170.9 | 43.7 | -15.0 | 3.834"]}, "tests_of_stability_r2SCAN": {"columns": ["strain_percent", "lowest_phonon", "stiffness_of_the_softest_long_wave_GPa"], "rows": ["12.0 | 1.43 THz at q = (0.5, 0.5, -0.5) | -1.4", "14.0 | 1.39 THz at q = (0.5, 0.5, -0.5) | -7.4", "16.0 | 2.23i THz at q = (0, 1, 0) | -18.0", "18.0 | 3.45i THz at q = (0, 1, 0) | –", "20.0 | 4.34i THz at q = (0, 1, 0) | –"]}, "path_PBEsol_strain_percent_and_stress_GPa": "0.0 -0.01; 0.8 1.25; 2.0 3.16; 4.0 6.57; 6.0 9.99; 8.0 13.0; 10.0 15.7; 12.0 18.0; 14.0 19.7; 16.0 21.1; 18.0 22.3; 20.0 23.1; 22.0 23.5; 24.0 23.7; 26.0 23.7; 28.0 23.6; 30.0 23.3; 32.0 22.8", "path_RPBE_strain_percent_and_stress_GPa": "0.0 0.01; 0.8 1.09; 2.0 2.76; 4.0 5.76; 6.0 8.72; 8.0 11.3; 10.0 13.6; 12.0 15.6; 14.0 17.0; 16.0 18.1; 18.0 19.0; 20.0 19.6; 22.0 19.8; 24.0 19.9; 26.0 19.9; 28.0 19.7; 30.0 19.4", "at_the_highest_stress_r2SCAN": {"space_group": "I4/mmm (139)", "stresses_xx_yy_zz_yz_xz_xy_GPa_tension_positive": [23.8, 23.8, 0.0, 0.0, 0.0, 0.0], "bonds_in_the_cell_with_their_lengths_unstrained_and_here_ang": ["4 Al–Al: 2.95 to 3.66", "8 Pt–Al: 2.55 to 2.88", "2 Al–Al: 2.95 to 2.54"], "structure": {"cell_ang": [[3.657, 3.657, 0.0], [0.0, 3.657, 2.542], [3.657, 0.0, 2.542]], "atoms_ang": ["Pt 0.000 0.000 0.000", "Al 1.829 1.829 1.271", "Al 5.486 5.486 3.812"]}}, "run_times": ["r²SCAN relaxation of the crystal, in VASP (3 atoms): 270 s on 16 vCPUs (AMD EPYC).", "r²SCAN relaxations along the path, in VASP, 2 runs (3 atoms): 684 to 1,219 s each on 16 vCPUs (AMD EPYC, Intel Xeon).", "r²SCAN single point at the peak, and a trial of moments, in VASP (3 atoms): 198 s on 16 vCPUs (Intel Xeon).", "r²SCAN phonons and stiffness of the unstrained crystal, in VASP (24 atoms): 1,418 s on 32 vCPUs (AMD EPYC).", "r²SCAN phonons and stiffness of the strained crystal, in VASP, 5 runs (24 atoms): 1,286 to 2,213 s each on 32 vCPUs (AMD EPYC, Intel Xeon).", "PBEsol relaxation of the crystal, in VASP (3 atoms): 20 s on 16 vCPUs (Intel Xeon).", "PBEsol relaxations along the path, in VASP (3 atoms): 492 s on 16 vCPUs (Intel Xeon).", "RPBE relaxation of the crystal, in VASP (3 atoms): 33 s on 16 vCPUs (AMD EPYC).", "RPBE relaxations along the path, in VASP (3 atoms): 517 s on 16 vCPUs (Intel Xeon)."]}